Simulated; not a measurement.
{"material": "Fd-3m HfW₂(100) on C2/m Gd₃BiO₃(100)", "family": "metals on semiconductors and insulators", "design": {"substrate": "Gd3BiO3", "film": "HfW2", "fit": 1}, "method": "One abrupt interface between two stoichiometric slabs in vacuum, at 0 K, with the film strained to the substrate. Indices are on the axes of each space group's standard setting. Each crystal was relaxed beforehand in r²SCAN+rVV10 in VASP. The learned potential PET-MAD ranked its faces and endings, and with D3 chose the arrangement, and but for magnetic metals and some other magnets set the film's thinning and inner displacements and each slab's far face, which DFT holds as they are. r²SCAN+rVV10 in our DFT code (PAW, 480 eV, dipole correction) relaxed up to 6 Å on each side of the interface, and the same atoms of each slab alone, for up to three pairs of endings. The values are those of the pair with the highest work of separation less the cost of its two cuts, which is the potential's less what the bare slabs gain in DFT. Band edges are those of the unstrained bulk crystals in HSE06, plus any spin–orbit shift from r²SCAN in VASP, lined up by the atoms' potentials in each slab's middle, and followed to the interface along any field there.", "check_against_measurements": {"summary": "The barriers were compared with published measurements on 249 pairs, whatever face was measured and with a pair's two barriers related by its measured gap, and were 0.45 eV off for electrons and 0.53 for holes (root mean square), with the largest misses on wide gaps. Their differences between two substrates under one metal beat predicting none, though for electrons only narrowly without the gaps of over 5 eV, but those between two metals on one substrate didn't: they were 0.44 eV off against 0.38, though 70% of those measured at 0.2 eV or more had the right sign. The works were compared with those of 62 pairs, mostly from liquid drops on ceramics or glass and then raised by 28% (the median by which the solid metals' calculated surface energies exceed their liquids' measured surface tensions), and were 0.76 J/m² too high on average, most of all on nitrides, SiC and diamond, and their differences were worse than predicting none (1.04 against 0.54 J/m²). The dipole is unchecked. Where two metals' barriers were calculated to differ by 0.65 eV or more, the measured difference was typically a third of that, so a ranking of metals is the calculation's, and may not hold in real contacts. The 25 electron barriers that were calculated at 0.6 eV or less, with 1.5 eV or more for holes, were 0.5 eV too low on average. About a fifth of the library was added after this comparison: most of its magnets, ordered alloys and semimetals, every crystal of over 24 atoms, and those with Pr, Nd or a noble gas. Eleven electron barriers with those metals, seven of them Cr's, were then 0.77 eV off, or 0.43 without Cr on BN, which was 2.2 eV too low. Three more were stopped unfinished.", "properties": {"electron barrier": {"bar": "missed, with an error in a change of substrate of 0.63 eV, against a bar of 0.40 and 1.31 for predicting no change", "least_change_taken_as_resolved": "0.65 eV"}, "hole barrier": {"bar": "missed, with an error in a change of substrate of 0.80 eV, against a bar of 0.40 and 1.71 for predicting no change", "least_change_taken_as_resolved": "0.8 eV"}}, "failed": {"a barrier's change between two metals on one substrate": "an error of 0.44 eV, against a bar of 0.40 and 0.38 for predicting no change", "work of separation": "an error in a change of 1.04 J/m², against a bar of 0.45 and 0.54 for predicting no change"}}, "known_limit": "Against measurements of liquid metals on crystals with a gap, this method's works of separation did worse than predicting no change. They are those of ideal, clean faces, and can be many times the measured ones, above all on diamond, SiC and nitrides. Where our DFT code holds a lanthanide's 4f shell in the core, it uses pslibrary's PAW files with an added f projector. That projector was set by agreement with VASP, so a repeat in VASP isn't wholly independent.", "warnings": ["Spin–orbit coupling may close or invert Gd₃BiO₃'s gap, which these edges don't allow for, so they may be out by a few tenths of an eV.", "The 4f electrons of Gd are held in the core, as for a trivalent atom, by pslibrary's PAW files with an added f projector that was set by agreement with VASP.", "Nothing tests how far the two crystals would react in time, or whether this interface could be grown. Other faces, endings or oxygen contents can give very different values."], "caution": "Some of these results are doubtful; see the notes after them.", "substrate": {"formula": "Gd3BiO3", "space_group": "C2/m", "lattice_lengths_A": [13.196, 3.935, 11.794], "face": "(100)", "cells_in_the_ending": 1, "outer_planes_before_relaxing": "O, Gd₂Bi at 0.7 Å, GdO at 1.1 Å, O at 1.5 Å", "on_the_relaxed_bare_face": "each element's outermost atom lies at a depth of 0.0 Å for O, 0.4 Å for Bi and 0.7 Å for Gd", "hse06_gap_eV": 0.62, "r2scan_rvv10_gap_without_spin_orbit_coupling_eV": 0.48, "spin_orbit_coupling_included": true, "bare_ionisation_energy_eV": 2.56, "bare_electron_affinity_eV": 1.94}, "film": {"formula": "HfW2", "space_group": "Fd-3m", "lattice_lengths_A": [7.558, 7.558, 7.558], "face": "(100)", "cells_in_the_ending": 1, "outer_planes_before_relaxing": "W₂, Hf at 0.9 Å, W₂ at 1.9 Å, Hf at 2.8 Å", "on_the_relaxed_bare_face": "each element's outermost atom lies at a depth of 0.0 Å for W and 0.8 Å for Hf", "note": "The lattice lengths are the unstrained crystal's, and the bare levels the strained film's.", "bare_work_function_eV": 4.15}, "fit": "3 cells of HfW₂(100) on 2 of Gd₃BiO₃(100), with [001] along [010], in 92.8 Å² and 175 atoms; the film is strained by +4.1% and +4.0% in the plane and −3.5% along its normal", "values": {"electron_barrier_eV": 0.82, "hole_barrier_eV": -0.2, "work_of_separation_J_per_m2": 2.13, "shortest_distance_across_A": 2.01, "interface_dipole_eV": 1.39}, "standard_errors": {"electron_barrier_eV": 0.2, "hole_barrier_eV": 0.2, "interface_dipole_eV": 0.2}, "definitions": {"electron_barrier_eV": "The substrate's conduction edge less the Fermi level.", "hole_barrier_eV": "The Fermi level less the substrate's valence edge.", "work_of_separation_J_per_m2": "The energy to part the interface into two relaxed slabs, with the film still strained.", "shortest_distance_across_A": "The shortest distance between an atom of the substrate and one of the film.", "interface_dipole_eV": "How far joining raises the film's levels against the substrate's, from where a common vacuum level puts them.", "standard_errors": "Rough allowances for tied endings, a field in a slab, charge in r²SCAN's bands or a semimetal's gap on the k-mesh. They aren't statistical, and leave out the method's own error."}, "search": ["the learned potential PET-MAD, with D3's dispersion, relaxed 32 placings of 2 pairs of endings, and has a work of separation of 1.97 J/m² for this one", "Gd₃BiO₃ ends, before relaxing and in one cell of its face, in O, Gd₂Bi at 0.7 Å, GdO at 1.1 Å, O at 1.5 Å", "HfW₂ ends, before relaxing and in one cell of its face, in W₂, Hf at 0.9 Å, W₂ at 1.9 Å, Hf at 2.8 Å", "the potential has no spin, and was given Y in place of Gd"], "other_endings": ["in the same DFT with HfW₂ ending in Hf, W₂ at 0.9 Å, Hf at 1.9 Å, W₂ at 2.8 Å, which ranks 0.09 J/m² behind: electron barrier 0.70 eV, hole barrier −0.08 eV, dipole +1.09 eV and work of separation 2.02 J/m², with a bare work function of 3.74 eV for HfW₂ and Hf–O nearest across (its joined cell's furthest atom, of Bi, moved 0.90 Å; less sure, for charge in r²SCAN's own bands, a negative barrier and states deep in a bare slab's gap)"], "bonding": "shortest distance across 2.01 Å (W–O, the film's atom first); contacts within 1.17 times their covalent radii and 0.7 Å of both atoms' shortest: W–O 2.2 per nm² at 2.01–2.02 Å, W–Bi 4.3 per nm² at 2.85–3.23 Å, W–Gd 5.4 per nm² at 3.03–3.81 Å, Hf–Bi 1.1 per nm² at 3.11 Å, Hf–Gd 1.1 per nm² at 3.64 Å", "structure": {"cell_A": [[-7.869, 0.0, 0.0], [-3.935, -11.794, 0.0], [0.0, 0.0, 48.0]], "symbols": "O Bi Gd Gd Gd O O O O Gd Gd Gd Bi O O Bi Gd Gd Gd O O O O Gd Gd Gd Bi O O Bi Gd Gd Gd O O O O Gd Gd Gd Bi O O Bi Gd Gd Gd O O O O Gd Gd Gd Bi O O Bi Gd Gd Gd O O O O Gd Gd Gd Bi O O Bi Gd Gd Gd O O O O Gd Gd Gd Bi O O Bi Gd Gd Gd O O O O Gd Gd Gd Bi O O Bi Gd Gd Gd O O O O Gd Gd Gd Bi O Hf W W Hf W W Hf W W Hf W W Hf W W Hf W W Hf W W Hf W W Hf W W Hf W W Hf W W Hf W W Hf W W Hf W W Hf W W Hf W W Hf W W Hf W W Hf W W Hf W W Hf W W", "substrate_atoms": 112, "positions_from_the_learned_potential_A": [[-3.94, -8.83, 6.63], [-5.9, -3.73, 6.84], [-7.87, -6.65, 7.25], [-7.87, -1.17, 7.31], [-5.9, -9.48, 7.44], [-5.9, -0.04, 7.59], [-5.9, -7.32, 7.96], [-3.94, -5.97, 9.35], [-7.87, -1.45, 9.51], [-7.87, -3.8, 9.66], [-5.91, -0.3, 10.0], [-5.9, -6.72, 10.14], [-7.87, -9.6, 10.12], [-5.9, -4.24, 10.73], [-5.9, -0.42, 12.19], [-3.93, -6.85, 12.85], [-5.9, -9.69, 12.87], [-5.9, -4.28, 12.96], [-7.87, -0.87, 13.24], [-3.93, -3.19, 13.32], [-7.87, -10.49, 13.66], [-5.9, -9.11, 15.06], [-5.9, -4.61, 15.4], [-5.9, -6.93, 15.49], [-3.93, -3.52, 15.76], [-3.93, -9.9, 15.85], [-5.9, -0.95, 15.87], [-7.87, -7.38, 16.53], [-3.93, -3.58, 17.99], [-5.9, -10.01, 18.65], [-7.87, -1.05, 18.66], [-7.87, -7.44, 18.75], [-5.9, -4.03, 19.03], [-5.9, -6.35, 19.12], [-5.9, -1.85, 19.45], [-3.93, -0.47, 20.86], [-7.87, -7.77, 21.19], [-7.87, -10.08, 21.28], [-5.9, -6.67, 21.56], [-5.9, -1.27, 21.65], [-7.87, -4.11, 21.66], [-5.9, -10.54, 22.32], [-5.88, -6.87, 23.76], [-3.92, -1.35, 24.4], [-5.82, -4.12, 24.47], [-5.91, -10.53, 24.54], [-7.85, -7.19, 24.78], [-3.93, -9.44, 24.99], [-7.82, -5.01, 25.06], [-5.81, -3.53, 26.64], [-5.86, -10.89, 26.81], [-5.86, -1.4, 27.46], [-3.9, -9.9, 27.32], [-3.9, -4.32, 27.52], [-6.15, -7.13, 27.5], [-7.93, -2.19, 27.99], [-7.87, -8.83, 6.63], [-1.97, -3.73, 6.84], [-3.94, -6.65, 7.25], [-3.94, -1.17, 7.31], [-9.84, -9.48, 7.44], [-1.97, -0.04, 7.59], [-9.84, -7.32, 7.96], [-7.87, -5.97, 9.35], [-3.94, -1.45, 9.51], [-3.94, -3.8, 9.66], [-1.97, -0.3, 10.0], [-9.84, -6.72, 10.14], [-3.93, -9.6, 10.12], [-1.97, -4.24, 10.73], [-1.97, -0.42, 12.19], [-7.87, -6.85, 12.85], [-9.84, -9.69, 12.87], [-1.97, -4.28, 12.96], [-3.93, -0.87, 13.24], [-7.87, -3.19, 13.32], [-3.93, -10.49, 13.66], [-9.84, -9.11, 15.06], [-1.97, -4.61, 15.4], [-9.84, -6.93, 15.49], [-7.87, -3.52, 15.76], [-7.87, -9.9, 15.85], [-1.97, -0.95, 15.87], [-3.93, -7.38, 16.53], [-7.87, -3.58, 17.99], [-9.84, -10.01, 18.65], [-3.93, -1.05, 18.66], [-3.93, -7.44, 18.75], [-1.97, -4.03, 19.03], [-9.84, -6.35, 19.12], [-1.97, -1.85, 19.45], [-7.87, -0.47, 20.86], [-3.93, -7.77, 21.19], [-3.93, -10.08, 21.28], [-9.84, -6.67, 21.56], [-1.97, -1.27, 21.65], [-3.93, -4.11, 21.66], [-9.84, -10.54, 22.32], [-9.85, -6.74, 23.81], [-7.86, -1.38, 24.39], [-2.01, -4.25, 24.42], [-9.83, -10.6, 24.54], [-3.95, -7.16, 24.85], [-7.9, -9.46, 24.97], [-3.94, -5.03, 25.27], [-1.98, -3.67, 26.55], [-9.88, -10.97, 26.74], [-1.87, -1.43, 26.99], [-7.9, -9.96, 27.41], [-7.83, -4.34, 27.14], [-9.87, -7.22, 27.77], [-3.75, -2.1, 27.97], [-9.63, -10.07, 41.37], [-6.66, -1.26, 40.65], [-4.75, -11.04, 40.65], [-3.74, -0.25, 39.82], [-10.63, -11.07, 38.93], [-0.79, -1.23, 38.92], [-5.71, -2.22, 38.02], [-10.63, -9.1, 37.1], [-8.66, -11.07, 37.11], [-7.68, -0.26, 36.19], [-6.69, -3.2, 35.27], [-4.73, -1.24, 35.28], [-9.65, -10.08, 34.36], [-6.71, -1.24, 33.49], [-4.75, -11.07, 33.43], [-3.75, -0.27, 32.57], [-10.72, -11.12, 31.66], [-0.87, -1.29, 31.58], [-5.73, -2.27, 30.92], [-10.59, -9.04, 29.96], [-8.69, -11.15, 30.07], [-1.76, -2.21, 41.37], [-2.72, -5.19, 40.65], [-4.75, -3.18, 40.65], [-7.67, -4.19, 39.82], [-2.76, -3.2, 38.93], [-4.72, -5.17, 38.92], [-9.64, -6.16, 38.02], [-2.76, -1.24, 37.1], [-8.66, -3.21, 37.11], [-3.74, -4.19, 36.19], [-2.76, -7.14, 35.27], [-8.66, -5.17, 35.28], [-1.78, -2.23, 34.35], [-2.74, -5.16, 33.4], [-4.7, -3.24, 33.46], [-7.67, -4.19, 32.55], [-2.74, -3.18, 31.5], [-4.65, -5.18, 31.53], [-9.56, -6.1, 30.67], [-3.27, -1.32, 29.79], [-8.27, -3.05, 29.84], [-5.69, -6.14, 41.37], [-6.66, -9.12, 40.65], [-8.69, -7.11, 40.65], [-3.74, -8.12, 39.82], [-6.69, -7.14, 38.93], [-8.66, -9.1, 38.92], [-5.71, -10.09, 38.02], [-6.69, -5.17, 37.1], [-4.72, -7.14, 37.11], [-7.68, -8.12, 36.19], [-6.69, -11.07, 35.27], [-4.73, -9.1, 35.28], [-5.69, -6.15, 34.34], [-6.69, -9.09, 33.43], [-8.66, -7.12, 33.43], [-3.72, -8.12, 32.52], [-6.64, -7.13, 31.6], [-8.63, -9.06, 31.65], [-5.74, -10.09, 30.75], [-6.72, -5.13, 29.95], [-4.63, -7.34, 29.84]], "relaxed_positions_A": [[-3.94, -8.83, 6.63], [-5.9, -3.73, 6.84], [-7.87, -6.65, 7.25], [-7.87, -1.17, 7.31], [-5.9, -9.48, 7.44], [-5.9, -0.04, 7.59], [-5.9, -7.32, 7.96], [-3.94, -5.97, 9.35], [-7.87, -1.45, 9.51], [-7.87, -3.8, 9.66], [-5.91, -0.3, 10.0], [-5.9, -6.72, 10.14], [-7.87, -9.6, 10.12], [-5.9, -4.24, 10.73], [-5.9, -0.42, 12.19], [-3.93, -6.85, 12.85], [-5.9, -9.69, 12.87], [-5.9, -4.28, 12.96], [-7.87, -0.87, 13.24], [-3.93, -3.19, 13.32], [-7.87, -10.49, 13.66], [-5.9, -9.11, 15.06], [-5.9, -4.61, 15.4], [-5.9, -6.93, 15.49], [-3.93, -3.52, 15.76], [-3.93, -9.9, 15.85], [-5.9, -0.95, 15.87], [-7.87, -7.38, 16.53], [-3.93, -3.58, 17.99], [-5.9, -10.01, 18.65], [-7.87, -1.05, 18.66], [-7.87, -7.44, 18.75], [-5.9, -4.03, 19.03], [-5.9, -6.35, 19.12], [-5.9, -1.85, 19.45], [-3.93, -0.47, 20.86], [-7.87, -7.77, 21.19], [-7.87, -10.08, 21.28], [-5.9, -6.67, 21.56], [-5.9, -1.27, 21.65], [-7.87, -4.11, 21.66], [-5.9, -10.54, 22.32], [-5.89, -7.0, 23.76], [-3.92, -1.33, 24.46], [-5.84, -4.0, 24.49], [-5.93, -10.53, 24.58], [-7.85, -7.19, 24.79], [-3.93, -9.43, 25.07], [-7.83, -4.99, 25.11], [-5.84, -3.5, 26.68], [-5.9, -10.86, 26.89], [-5.85, -1.36, 27.5], [-3.91, -9.88, 27.38], [-3.93, -4.35, 27.53], [-6.1, -7.09, 27.57], [-7.94, -2.2, 28.12], [-7.87, -8.83, 6.63], [-1.97, -3.73, 6.84], [-3.94, -6.65, 7.25], [-3.94, -1.17, 7.31], [-9.84, -9.48, 7.44], [-1.97, -0.04, 7.59], [-9.84, -7.32, 7.96], [-7.87, -5.97, 9.35], [-3.94, -1.45, 9.51], [-3.94, -3.8, 9.66], [-1.97, -0.3, 10.0], [-9.84, -6.72, 10.14], [-3.93, -9.6, 10.12], [-1.97, -4.24, 10.73], [-1.97, -0.42, 12.19], [-7.87, -6.85, 12.85], [-9.84, -9.69, 12.87], [-1.97, -4.28, 12.96], [-3.93, -0.87, 13.24], [-7.87, -3.19, 13.32], [-3.93, -10.49, 13.66], [-9.84, -9.11, 15.06], [-1.97, -4.61, 15.4], [-9.84, -6.93, 15.49], [-7.87, -3.52, 15.76], [-7.87, -9.9, 15.85], [-1.97, -0.95, 15.87], [-3.93, -7.38, 16.53], [-7.87, -3.58, 17.99], [-9.84, -10.01, 18.65], [-3.93, -1.05, 18.66], [-3.93, -7.44, 18.75], [-1.97, -4.03, 19.03], [-9.84, -6.35, 19.12], [-1.97, -1.85, 19.45], [-7.87, -0.47, 20.86], [-3.93, -7.77, 21.19], [-3.93, -10.08, 21.28], [-9.84, -6.67, 21.56], [-1.97, -1.27, 21.65], [-3.93, -4.11, 21.66], [-9.84, -10.54, 22.32], [-9.85, -6.74, 23.81], [-7.87, -1.35, 24.45], [-2.0, -4.16, 24.42], [-9.83, -10.62, 24.59], [-3.96, -7.15, 24.85], [-7.91, -9.45, 25.04], [-3.96, -4.98, 25.28], [-1.99, -3.65, 26.59], [-9.88, -10.95, 26.81], [-1.88, -1.39, 27.03], [-7.93, -9.88, 27.52], [-7.85, -4.36, 27.23], [-9.97, -7.18, 27.84], [-3.75, -2.12, 28.06], [-9.56, -10.12, 41.43], [-6.58, -1.3, 40.71], [-4.68, -11.08, 40.71], [-3.66, -0.3, 39.88], [-10.55, -11.11, 38.99], [-0.71, -1.28, 38.98], [-5.63, -2.27, 38.09], [-10.55, -9.14, 37.17], [-8.58, -11.11, 37.17], [-7.6, -0.3, 36.25], [-6.62, -3.25, 35.34], [-4.65, -1.28, 35.34], [-9.57, -10.12, 34.46], [-6.65, -1.28, 33.57], [-4.68, -11.1, 33.52], [-3.69, -0.3, 32.68], [-10.66, -11.16, 31.72], [-0.8, -1.33, 31.69], [-5.65, -2.29, 31.01], [-10.5, -9.06, 30.05], [-8.6, -11.17, 30.18], [-1.69, -2.26, 41.43], [-2.65, -5.24, 40.71], [-4.68, -3.22, 40.71], [-7.6, -4.23, 39.88], [-2.68, -3.25, 38.99], [-4.65, -5.21, 38.98], [-9.57, -6.2, 38.09], [-2.69, -1.28, 37.17], [-8.58, -3.25, 37.17], [-3.67, -4.23, 36.25], [-2.69, -7.18, 35.34], [-8.59, -5.21, 35.34], [-1.71, -2.27, 34.44], [-2.66, -5.22, 33.48], [-4.62, -3.29, 33.54], [-7.59, -4.24, 32.65], [-2.65, -3.22, 31.62], [-4.58, -5.21, 31.61], [-9.5, -6.16, 30.74], [-3.24, -1.4, 29.88], [-8.17, -3.06, 29.93], [-5.62, -6.19, 41.43], [-6.58, -9.17, 40.71], [-8.61, -7.15, 40.71], [-3.66, -8.16, 39.88], [-6.62, -7.18, 38.99], [-8.58, -9.14, 38.98], [-5.63, -10.13, 38.09], [-6.62, -5.21, 37.17], [-4.65, -7.18, 37.17], [-7.6, -8.16, 36.25], [-6.62, -11.11, 35.34], [-4.65, -9.15, 35.34], [-5.62, -6.19, 34.44], [-6.63, -9.13, 33.52], [-8.57, -7.16, 33.51], [-3.66, -8.15, 32.62], [-6.56, -7.17, 31.67], [-8.57, -9.1, 31.71], [-5.66, -10.13, 30.85], [-6.68, -5.21, 30.02], [-4.55, -7.34, 29.94]], "largest_force_eV_per_A": 0.012}, "notes_on_the_results": {"warnings": ["Alone, the slab of Gd₃BiO₃ has states deep in its gap, as a face that isn't fully reconstructed does. Its bare levels, the dipole and the work may therefore be far from a real surface's, and so may the line-up where the crystals hardly bond.", "The Fermi level has reached r²SCAN's own valence band, whose carriers hold it back, so the barriers are less sure. The edges are read just behind the relaxed atoms.", "A negative barrier's size isn't reliable, since the edges were corrected after the charge had settled, and the k-mesh misses the band's extremum. It means that there is little or no barrier, and that the other is about the gap."]}, "run_times": ["structure search with the learned potential PET-MAD and D3 (175 atoms): 310 s on 16 vCPUs (AMD EPYC).", "r²SCAN+rVV10 potentials and edges of a bulk crystal in our DFT code (14 atoms): 13 s on 16 vCPUs (Intel Xeon).", "HSE06 band edges of a bulk crystal in our DFT code (14 atoms): 165 s on 16 vCPUs (Intel Xeon).", "r²SCAN+rVV10 relaxation of a slab in our DFT code, 7 runs (112 to 175 atoms): 1,002 to 17,315 s each on 16 vCPUs (Intel Xeon).", "r²SCAN+rVV10 single point of a slab in our DFT code, 2 runs (175 atoms): 2,252 to 2,579 s each on 60 vCPUs (AMD EPYC).", "r²SCAN+rVV10 single point of a slab in our DFT code (112 atoms): 1,021 s on 16 vCPUs (Intel Xeon).", "r²SCAN+rVV10 relaxation of a slab in our DFT code, 2 runs (63 atoms): 404 to 410 s each on 16 vCPUs (Intel Xeon).", "r²SCAN+rVV10 single point of a slab in our DFT code, 2 runs (63 atoms): 213 to 299 s each on 16 vCPUs (Intel Xeon)."]}